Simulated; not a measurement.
{"material": "P2₁/m Nb₂Se₃(10-1) on P-4m2 InGaAs₂(100) [zincblende (110)]", "family": "metals on semiconductors and insulators", "design": {"substrate": "InGaAs2", "film": "Nb2Se3", "fit": 1}, "method": "One abrupt interface between two stoichiometric slabs in vacuum, at 0 K, with the film strained to the substrate. Indices are on the axes of each space group's standard setting. Each crystal was relaxed beforehand in r²SCAN+rVV10 in VASP. The learned potential PET-MAD ranked its faces and endings, and with D3 chose the arrangement, and but for magnetic metals and some other magnets set the film's thinning and inner displacements and each slab's far face, which DFT holds as they are. r²SCAN+rVV10 in our DFT code (PAW, 480 eV, dipole correction) relaxed up to 6 Å on each side of the interface, and the same atoms of each slab alone, for up to three pairs of endings. The values are those of the pair with the highest work of separation less the cost of its two cuts, which is the potential's less what the bare slabs gain in DFT. Band edges are those of the unstrained bulk crystals in HSE06, plus any spin–orbit shift from r²SCAN in VASP, lined up by the atoms' potentials in each slab's middle, and followed to the interface along any field there.", "check_against_measurements": {"summary": "The barriers were compared with published measurements on 249 pairs, whatever face was measured and with a pair's two barriers related by its measured gap, and were 0.45 eV off for electrons and 0.53 for holes (root mean square), with the largest misses on wide gaps. Their differences between two substrates under one metal beat predicting none, though for electrons only narrowly without the gaps of over 5 eV, but those between two metals on one substrate didn't: they were 0.44 eV off against 0.38, though 70% of those measured at 0.2 eV or more had the right sign. The works were compared with those of 62 pairs, mostly from liquid drops on ceramics or glass and then raised by 28% (the median by which the solid metals' calculated surface energies exceed their liquids' measured surface tensions), and were 0.76 J/m² too high on average, most of all on nitrides, SiC and diamond, and their differences were worse than predicting none (1.04 against 0.54 J/m²). The dipole is unchecked. Where two metals' barriers were calculated to differ by 0.65 eV or more, the measured difference was typically a third of that, so a ranking of metals is the calculation's, and may not hold in real contacts. The 25 electron barriers that were calculated at 0.6 eV or less, with 1.5 eV or more for holes, were 0.5 eV too low on average. About a fifth of the library was added after this comparison: most of its magnets, ordered alloys and semimetals, every crystal of over 24 atoms, and those with Pr, Nd or a noble gas. Eleven electron barriers with those metals, seven of them Cr's, were then 0.77 eV off, or 0.43 without Cr on BN, which was 2.2 eV too low. Three more were stopped unfinished.", "properties": {"electron barrier": {"bar": "missed, with an error in a change of substrate of 0.63 eV, against a bar of 0.40 and 1.31 for predicting no change", "least_change_taken_as_resolved": "0.65 eV"}, "hole barrier": {"bar": "missed, with an error in a change of substrate of 0.80 eV, against a bar of 0.40 and 1.71 for predicting no change", "least_change_taken_as_resolved": "0.8 eV"}}, "failed": {"a barrier's change between two metals on one substrate": "an error of 0.44 eV, against a bar of 0.40 and 0.38 for predicting no change", "work of separation": "an error in a change of 1.04 J/m², against a bar of 0.45 and 0.54 for predicting no change"}}, "known_limit": "Against measurements of liquid metals on crystals with a gap, this method's works of separation did worse than predicting no change. They are those of ideal, clean faces, and can be many times the measured ones, above all on diamond, SiC and nitrides.", "warnings": ["Under this face, InGaAs₂'s ordered cell has planes with unlike shares of In and Ga, where a random alloy's are alike. So its bare levels and the values belong to this ordering and ending, and needn't be the alloy's.", "InGaAs₂ is a small ordered cell, which stands for a crystal whose mixed atoms are usually disordered. Its gap and band edges may differ from a random one's by a few tenths of an eV.", "Nothing tests how far the two crystals would react in time, or whether this interface could be grown. Other faces, endings or oxygen contents can give very different values."], "substrate": {"formula": "InGaAs2", "space_group": "P-4m2", "lattice_lengths_A": [4.129, 4.129, 5.929], "face": "(100)", "cells_in_the_ending": 1, "outer_planes_before_relaxing": "InAs, GaAs at 2.1 Å", "on_the_relaxed_bare_face": "each element's outermost atom lies at a depth of 0.0 Å for As, 0.6 Å for In and 2.2 Å for Ga", "hse06_gap_eV": 0.56, "r2scan_rvv10_gap_without_spin_orbit_coupling_eV": 0.33, "spin_orbit_coupling_included": true, "bare_ionisation_energy_eV": 4.94, "bare_electron_affinity_eV": 4.38}, "film": {"formula": "Nb2Se3", "space_group": "P2_1/m", "lattice_lengths_A": [6.554, 3.453, 9.237], "face": "(10-1)", "cells_in_the_ending": 1, "outer_planes_before_relaxing": "Se₂, NbSe at 0.6 Å, Nb₂ at 1.8 Å, NbSe at 3.1 Å", "on_the_relaxed_bare_face": "each element's outermost atom lies at a depth of 0.0 Å for Se and 1.0 Å for Nb", "note": "The lattice lengths are the unstrained crystal's, and the bare levels the strained film's.", "bare_work_function_eV": 4.83}, "fit": "2 cells of Nb₂Se₃(10-1) on 3 of InGaAs₂(100), with [010] along [011], in 73.4 Å² and 112 atoms; the film is strained by +4.8% and +1.8% in the plane and −2.0% along its normal", "values": {"electron_barrier_eV": 0.31, "hole_barrier_eV": 0.25, "work_of_separation_J_per_m2": 0.37, "shortest_distance_across_A": 3.0, "interface_dipole_eV": 0.14}, "standard_errors": {"electron_barrier_eV": 0.21, "hole_barrier_eV": 0.21, "interface_dipole_eV": 0.1, "shortest_distance_across_A": 0.26}, "definitions": {"electron_barrier_eV": "The substrate's conduction edge less the Fermi level.", "hole_barrier_eV": "The Fermi level less the substrate's valence edge.", "work_of_separation_J_per_m2": "The energy to part the interface into two relaxed slabs, with the film still strained.", "shortest_distance_across_A": "The shortest distance between an atom of the substrate and one of the film.", "interface_dipole_eV": "How far joining raises the film's levels against the substrate's, from where a common vacuum level puts them.", "standard_errors": "Rough allowances for tied endings, a field in a slab, charge in r²SCAN's bands or a semimetal's gap on the k-mesh. They aren't statistical, and leave out the method's own error."}, "search": ["the learned potential PET-MAD, with D3's dispersion, relaxed 32 placings of 2 pairs of endings, and has a work of separation of 0.42 J/m² for this one", "InGaAs₂ ends, before relaxing and in one cell of its face, in InAs, GaAs at 2.1 Å", "Nb₂Se₃ ends, before relaxing and in one cell of its face, in Se₂, NbSe at 0.6 Å, Nb₂ at 1.8 Å, NbSe at 3.1 Å", "InGaAs₂'s indices are on its ordered cell's axes, and its (100) is the (110) face of its parent zincblende"], "other_endings": ["in the same DFT with InGaAs₂ ending in GaAs, InAs at 2.1 Å, which ranks 0.00 J/m² behind: electron barrier −0.12 eV, hole barrier 0.68 eV, dipole +0.33 eV and work of separation 0.37 J/m², with a bare ionisation energy of 5.18 eV for InGaAs₂ and Se–As nearest across (its joined cell's furthest atom, of Ga, moved 0.65 Å; less sure, for charge in r²SCAN's own bands and a negative barrier)", "another pair of endings ties with the first, in this ranking or in the potential's alone, so its values could have come first"], "bonding": "shortest distance across 3.00 Å (Se–In, the film's atom first); contacts within 1.17 times their covalent radii and 0.7 Å of both atoms' shortest: Se–In 1.4 per nm² at 3.00 Å, Nb–As 1.4 per nm² at 3.07 Å", "structure": {"cell_A": [[4.129, 5.929, 0.0], [-8.257, 5.929, 0.0], [0.0, 0.0, 48.0]], "symbols": "Ga As In As Ga As In As Ga As In As Ga As In As Ga As In As Ga As In As Ga As In As Ga As In As Ga As In As Ga As In As Ga As In As Ga As In As Ga As In As Ga As In As Ga As In As Ga As In As Ga As In As Ga As In As Se Se Se Nb Nb Nb Nb Se Se Se Se Se Se Nb Nb Nb Nb Se Se Se Se Se Se Nb Nb Nb Nb Se Se Se Se Se Se Nb Nb Nb Nb Se Se Se", "substrate_atoms": 72, "positions_from_the_learned_potential_A": [[-2.07, 8.5, 7.4], [-4.13, 7.4, 6.63], [-4.13, 5.96, 8.87], [-2.07, 10.27, 9.06], [-2.06, 8.87, 11.1], [-4.13, 7.49, 11.04], [-4.13, 5.93, 13.14], [-2.06, 10.26, 13.14], [-2.06, 8.89, 15.2], [-4.13, 7.53, 15.2], [-4.13, 5.93, 17.27], [-2.06, 10.26, 17.27], [-2.06, 8.89, 19.33], [-4.13, 7.53, 19.33], [-4.13, 5.93, 21.4], [-2.06, 10.26, 21.4], [-2.06, 8.89, 23.46], [-4.13, 7.53, 23.46], [-4.11, 5.95, 25.55], [-2.05, 10.29, 25.47], [-2.0, 8.91, 27.49], [-4.1, 7.6, 27.59], [-4.03, 5.75, 29.41], [-2.02, 10.19, 29.54], [-6.2, 8.5, 7.4], [-0.0, 1.47, 6.63], [0.0, 0.03, 8.87], [2.06, 4.35, 9.06], [-6.19, 8.87, 11.1], [0.0, 1.56, 11.04], [0.0, 0.0, 13.14], [2.06, 4.33, 13.14], [2.06, 2.96, 15.2], [0.0, 1.6, 15.2], [0.0, 0.0, 17.27], [2.06, 4.33, 17.27], [2.06, 2.96, 19.33], [0.0, 1.6, 19.33], [0.0, 0.0, 21.4], [2.06, 4.33, 21.4], [2.06, 2.96, 23.46], [0.0, 1.6, 23.46], [0.0, 0.03, 25.54], [2.07, 4.35, 25.48], [2.08, 3.07, 27.58], [0.02, 1.68, 27.6], [-4.14, 11.61, 29.31], [1.99, 4.3, 29.66], [-2.07, 2.57, 7.4], [-0.0, 7.4, 6.63], [0.0, 5.96, 8.87], [-2.07, 4.35, 9.06], [-2.06, 2.94, 11.1], [0.0, 7.49, 11.04], [-0.0, 5.93, 13.14], [-2.06, 4.33, 13.14], [-2.06, 2.96, 15.2], [0.0, 7.53, 15.2], [-0.0, 5.93, 17.27], [-2.06, 4.33, 17.27], [-2.06, 2.96, 19.33], [0.0, 7.53, 19.33], [-0.0, 5.93, 21.4], [-2.06, 4.33, 21.4], [-2.06, 2.96, 23.46], [0.0, 7.53, 23.46], [-0.02, 5.92, 25.55], [-2.08, 4.3, 25.57], [-2.12, 2.92, 27.69], [-0.03, 7.46, 27.66], [-0.1, 5.93, 29.83], [-2.08, 4.12, 29.84], [-4.0, 9.18, 41.23], [-2.28, 5.69, 41.37], [1.25, 5.37, 40.94], [1.69, 2.85, 40.48], [-3.84, 6.86, 39.75], [-0.8, 6.87, 39.6], [1.88, 4.93, 38.44], [-5.88, 8.31, 38.15], [-2.38, 8.03, 38.01], [-0.8, 4.63, 37.85], [1.95, 4.88, 35.56], [-4.65, 7.37, 35.27], [-1.2, 7.11, 35.21], [-0.74, 4.59, 34.94], [-6.48, 8.34, 33.89], [-2.95, 8.65, 33.67], [-0.48, 6.58, 32.83], [0.06, 4.05, 32.56], [-4.78, 9.7, 32.39], [-3.15, 6.35, 32.15], [-6.06, 6.21, 41.23], [-0.22, 8.65, 41.37], [-0.82, 2.41, 40.94], [3.76, 5.81, 40.48], [-1.78, 9.82, 39.75], [-2.87, 3.9, 39.6], [-0.18, 1.96, 38.44], [-3.81, 11.27, 38.15], [-4.44, 5.07, 38.01], [1.26, 7.59, 37.85], [-0.14, 1.91, 35.62], [-2.66, 10.39, 35.48], [-3.28, 4.13, 35.12], [1.32, 7.52, 34.9], [-4.08, 11.75, 33.87], [-5.33, 5.44, 33.64], [-2.48, 3.73, 32.72], [2.06, 7.09, 32.46], [-6.78, 6.72, 31.93], [-1.0, 9.18, 32.13]], "relaxed_positions_A": [[-2.07, 8.5, 7.4], [-4.13, 7.4, 6.63], [-4.13, 5.96, 8.87], [-2.07, 10.27, 9.06], [-2.06, 8.87, 11.1], [-4.13, 7.49, 11.04], [-4.13, 5.93, 13.14], [-2.06, 10.26, 13.14], [-2.06, 8.89, 15.2], [-4.13, 7.53, 15.2], [-4.13, 5.93, 17.27], [-2.06, 10.26, 17.27], [-2.06, 8.89, 19.33], [-4.13, 7.53, 19.33], [-4.13, 5.93, 21.4], [-2.06, 10.26, 21.4], [-2.06, 8.89, 23.46], [-4.13, 7.53, 23.46], [-4.12, 5.95, 25.55], [-2.06, 10.28, 25.47], [-2.06, 8.97, 27.53], [-4.11, 7.58, 27.61], [-4.1, 5.77, 29.47], [-2.08, 10.18, 29.6], [-6.2, 8.5, 7.4], [-0.0, 1.47, 6.63], [0.0, 0.03, 8.87], [2.06, 4.35, 9.06], [-6.19, 8.87, 11.1], [0.0, 1.56, 11.04], [0.0, 0.0, 13.14], [2.06, 4.33, 13.14], [2.06, 2.96, 15.2], [0.0, 1.6, 15.2], [0.0, 0.0, 17.27], [2.06, 4.33, 17.27], [2.06, 2.96, 19.33], [0.0, 1.6, 19.33], [0.0, 0.0, 21.4], [2.06, 4.33, 21.4], [2.06, 2.96, 23.46], [0.0, 1.6, 23.46], [0.0, 0.02, 25.53], [2.07, 4.34, 25.48], [2.09, 3.03, 27.56], [0.01, 1.68, 27.57], [-4.16, 11.62, 29.28], [2.05, 4.18, 29.7], [-2.07, 2.57, 7.4], [-0.0, 7.4, 6.63], [0.0, 5.96, 8.87], [-2.07, 4.35, 9.06], [-2.06, 2.94, 11.1], [0.0, 7.49, 11.04], [0.0, 5.93, 13.14], [-2.06, 4.33, 13.14], [-2.06, 2.96, 15.2], [0.0, 7.53, 15.2], [0.0, 5.93, 17.27], [-2.06, 4.33, 17.27], [-2.06, 2.96, 19.33], [0.0, 7.53, 19.33], [0.0, 5.93, 21.4], [-2.06, 4.33, 21.4], [-2.06, 2.96, 23.46], [0.0, 7.53, 23.46], [-0.02, 5.92, 25.52], [-2.09, 4.3, 25.56], [-2.11, 2.94, 27.65], [-0.05, 7.53, 27.61], [-0.08, 5.55, 29.29], [-2.16, 4.08, 29.83], [-4.03, 9.18, 41.35], [-2.32, 5.69, 41.49], [1.21, 5.37, 41.06], [1.66, 2.85, 40.6], [-3.88, 6.86, 39.87], [-0.84, 6.87, 39.73], [1.85, 4.93, 38.56], [-5.91, 8.31, 38.27], [-2.42, 8.04, 38.14], [-0.84, 4.63, 37.97], [1.92, 4.88, 35.64], [-4.71, 7.4, 35.4], [-1.21, 7.1, 35.35], [-0.75, 4.56, 35.01], [-6.53, 8.41, 33.97], [-2.96, 8.65, 33.84], [-0.47, 6.64, 32.98], [0.03, 4.09, 32.59], [-4.73, 9.66, 32.42], [-3.14, 6.35, 32.26], [-6.1, 6.22, 41.35], [-0.26, 8.66, 41.49], [-0.86, 2.41, 41.06], [3.72, 5.82, 40.6], [-1.82, 9.82, 39.87], [-2.91, 3.9, 39.73], [-0.22, 1.97, 38.56], [-3.85, 11.28, 38.27], [-4.48, 5.07, 38.14], [1.22, 7.59, 37.97], [-0.17, 1.93, 35.7], [-2.67, 10.44, 35.6], [-3.3, 4.13, 35.24], [1.33, 7.53, 34.99], [-4.13, 11.71, 33.95], [-5.32, 5.46, 33.76], [-2.51, 3.67, 32.85], [2.06, 7.05, 32.52], [-6.78, 6.71, 32.06], [-1.0, 9.16, 32.25]], "largest_force_eV_per_A": 0.073}, "run_times": ["structure search with the learned potential PET-MAD and D3 (112 atoms): 195 s on 16 vCPUs (AMD EPYC).", "r²SCAN+rVV10 potentials and edges of a bulk crystal in our DFT code (4 atoms): 6 s on 16 vCPUs (AMD EPYC).", "HSE06 band edges of a bulk crystal in our DFT code (4 atoms): 7 s on 16 vCPUs (AMD EPYC).", "r²SCAN+rVV10 relaxation of a slab in our DFT code, 5 runs (40 to 112 atoms): 47 to 596 s each on 16 vCPUs (AMD EPYC, Intel Xeon).", "r²SCAN+rVV10 single point of a slab in our DFT code, 5 runs (40 to 112 atoms): 71 to 439 s each on 16 vCPUs (AMD EPYC, Intel Xeon)."]}